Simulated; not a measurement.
{"reaction": "TaI5 + Al(C2H5)3 → Ta(C2H5)I4 + Al(C2H5)2I", "what": "Exchange of ligands in the gas: I on Ta changes places with C2H5 on the Al of Al(C2H5)3.", "about": "One reaction of two uncharged molecules in the gas. The first is a precursor for atomic layer or chemical vapour deposition, a fragment of one or the product of its earlier exchanges, and the other a co-reactant, etchant, by-product or radical that it may meet. Such reactions run where doses overlap, and are only analogues of those on a surface. The reaction was listed by rule, so the same pair may react faster in another way, and its molecules may never have been made. Each is taken as a monomer, though some, such as BH3 and many of Al's, dimerise. Formulas show which atoms are joined, and no multiple bonds.", "method": {"program": "PySCF 2.15.1, in Gaussian basis sets with density fitting. Elements beyond Kr have scalar-relativistic core potentials, and lighter ones no relativity.", "search": "The learned potential OrbMol-v2 searched each molecule's shapes, conformers and spins. It sought the path from random guesses with the bonds half made, and by drawing the free molecules together, and followed each saddle down on both sides. Isomers of one complex are taken to interconvert freely.", "structures": "The lowest few forms of each molecule and the lowest path's saddles were relaxed in ωB97X-D3(BJ), in def2-TZVP with def2-SVP on C and H. So were that path's intermediates, and the reactants' complex and the deepest one where the potential binds them by over 34 kJ/mol, in one whole spin. That functional also gave the harmonic vibrations (by finite differences), the dipoles, the Mayer bond orders and the Hirshfeld charges, whose free atoms are spherical, spin-restricted Hartree–Fock ones.", "energies": "Single points on those structures in def2-TZVPD, with no counterpoise correction. ωB97M-V is the main method, and each molecule has the spin that is lowest in it. Open shells are unrestricted, and so is a singlet saddle, pair's complex or molecule with a partly filled d shell, where ωB97X-D3(BJ) finds that lower. Those states were tested for stability only in that functional, from which the others start. The d⁰ molecules of Cr, Ru and Os were tested too, unless a doubt says otherwise, but are taken as open shells only where all four functionals prefer that by 8 kJ/mol or more, since exact exchange favours it. Other singlet molecules are restricted and untested. r²SCAN has no exact exchange, and usually puts barriers too low. Spin–orbit coupling is left out, but for the levels of free O, OH and halogen atoms, which are from separate first-order PBE0 runs in our DFT code.", "CCSD(T)": "On restricted Hartree–Fock orbitals with a frozen core, in def2-TZVPP, plus MP2's change on going to def2-QZVPP. It isn't extrapolated to a complete basis. Transition metals' outer s and p shells, and the d shells of Ga to Br and In to I, are correlated in these valence bases with no counterpoise correction, which overbinds their saddles and complexes (by up to 26 kJ/mol, or 39%, in a few tests in MP2).", "thermal_terms": "Ideal gases at 1 bar, of rigid rotors with unscaled harmonic vibrations, each in one conformer. The entropy of modes under about 100 cm⁻¹ is damped by Grimme's formula. All the methods share these terms.", "rates": "Transition-state theory from the free reactants over each saddle, with Eckart's tunnelling. That is in series with their meeting, as hard spheres 5 Å across, and with the products' parting, by detailed balance with such a meeting (or for a single product, with its falling apart at kT/h). They're forward rates, in the limit of high pressure, with any complex in a steady state. An error of 10 kJ/mol changes one eightfold at 300 °C. The shared entropies' error can be tenfold too, and isn't in the spread."}, "known_errors": ["Against measurements on small molecules, ωB97M-V missed three of our five marks. Its reaction enthalpies are off by 7 kJ/mol on average (8%) in 27 cases with no transition metal, which passed, and by 20 (24%) in 14 with one, which missed. Its 16 rates of abstraction are off threefold on average, which passed. Its 12 other rates are off twentyfold, and their changes between like cases by 106%, which missed. The worst are its only two of transition metals: Ti(NMe2)4 with NH3 is ten million times too slow, for no known reason, and Fe(CO)4 with H2, which changes spin, 20,000 times too fast. Its 20 activation energies are off by 7 kJ/mol (42%), which missed. In that order CCSD(T), which lacks that Ti case, is off by 6%, 16%, elevenfold, eightfold and 21%. Four more cases have no calculated rate. Nearly all the rates are of silanes and germanes, and none is of Mo, W, Ru, Rh or Ir, nor of an exchange between centres, a silylation, an addition to an oxo or a transfer of O.", "In 47 random cases with a rate, most of them small, a separate search from other random starts gave one over ten times higher in 1 (2%), by 300,000 times, and over ten times lower in 2.", "DFT refines only the potential's lowest saddle for a stage, unless that fails. "], "molecules": {"TaI5": {"spin": "singlet", "reacting_bonds": ["Ta–I 2.61 Å, order 1.26"], "charges_e": ["Ta +0.34"], "dipole_D": 0.01, "symmetry_number": 6}, "Al(C2H5)3": {"spin": "singlet", "reacting_bonds": ["Al–C 1.96 Å, order 1.03"], "charges_e": ["Al +0.57"], "dipole_D": 0.0, "symmetry_number": 3}, "Ta(C2H5)I4": {"spin": "singlet", "reacting_bonds": ["Ta–C 2.14 Å, order 1.07"], "charges_e": ["Ta +0.43"], "dipole_D": 1.39, "symmetry_number": 1}, "Al(C2H5)2I": {"spin": "singlet", "reacting_bonds": ["Al–I 2.47 Å, order 1.15"], "charges_e": ["Al +0.51"], "dipole_D": 2.23, "symmetry_number": 2}}, "reaction_enthalpy_at_298_K_kJ_mol": {"ωB97M-V": -58.1, "PW6B95-D3(BJ)": -45.1, "PBE0-D3(BJ)": -49.1, "r²SCAN-D4": -48.9, "CCSD(T)": -53.1, "range": "13.0 kJ/mol, 26% of their mean size", "signs": "agree"}, "of_which_zero_point_kJ_mol": 3.8, "reaction_entropy_at_298_K_J_mol_K": 10.6, "ωB97M-V_reaction_free_energy_at_1_bar_kJ_mol": {"100 °C": -62.5, "200 °C": -64.2, "300 °C": -65.9, "400 °C": -67.7}, "paths": [{"whole_spin": "singlet", "tries": 280, "path": "The lowest found. A lower one may exist.", "stages": [{"saddle_between": "the reactants' complex and the products' complex, by descents on the potential, whose saddle is like this one", "imaginary_mode_cm-1": "286i", "enthalpy_over_the_free_reactants_at_298_K_kJ_mol": {"ωB97M-V": -36.5, "PW6B95-D3(BJ)": -51.1, "PBE0-D3(BJ)": -43.9, "r²SCAN-D4": -22.6, "range": "28.5 kJ/mol, 74% of their mean size", "signs": "agree"}, "of_which_zero_point_kJ_mol": 4.1, "entropy_at_298_K_J_mol_K": -206.9, "parting": ["Ta–I 2.83 Å, order 0.86", "Al–C 2.06 Å, order 0.71"], "forming": ["Ta–C 2.51 Å, order 0.50", "Al–I 2.77 Å, order 0.51"], "charge_on_the_first_reactants_atoms_e": 0.09, "structure_Å": "Ta 0.00 0.00 0.00; I -1.55 -1.78 1.12; I 0.56 1.04 2.40; I -0.46 -1.08 -2.40; I -1.53 2.04 -0.57; I 2.23 -1.71 0.29; Al 3.80 0.24 -0.91; C 1.98 1.20 -0.96; H 2.01 1.13 0.14; H 1.65 0.35 -1.58; C 1.83 2.59 -1.55; H 2.78 2.99 -1.94; H 1.11 2.59 -2.39; H 1.45 3.31 -0.80; C 5.05 0.88 0.45; H 5.76 0.06 0.67; H 5.67 1.67 -0.01; C 4.42 1.40 1.75; H 3.74 2.25 1.56; H 3.82 0.62 2.24; H 5.17 1.74 2.48; C 4.41 -0.50 -2.62; H 5.11 -1.32 -2.41; H 5.02 0.28 -3.12; C 3.30 -0.99 -3.56; H 2.60 -0.18 -3.83; H 2.69 -1.78 -3.09; H 3.69 -1.40 -4.51"}], "lowest_complexes_found": [{"what": "the products' complex", "enthalpy_over_the_free_reactants_at_298_K_kJ_mol": {"ωB97M-V": -123.0, "PW6B95-D3(BJ)": -125.8, "PBE0-D3(BJ)": -115.6, "r²SCAN-D4": -90.9, "range": "34.9 kJ/mol, 31% of their mean size", "signs": "agree"}, "entropy_at_298_K_J_mol_K": -195.7, "parting": ["Ta–I 2.88 Å, order 0.72", "Al–C 3.64 Å, order 0.00"], "forming": ["Ta–C 2.19 Å, order 1.07", "Al–I 2.63 Å, order 0.64"], "other_bonds_between_the_two": ["I–Al 2.64 Å, order 0.61"], "charge_on_the_first_reactants_atoms_e": 0.17}, {"what": "the reactants' complex", "enthalpy_over_the_free_reactants_at_298_K_kJ_mol": {"ωB97M-V": -40.0, "PW6B95-D3(BJ)": -55.0, "PBE0-D3(BJ)": -47.8, "r²SCAN-D4": -29.5, "range": "25.5 kJ/mol, 59% of their mean size", "signs": "agree"}, "entropy_at_298_K_J_mol_K": -197.8, "parting": ["Ta–I 2.76 Å, order 0.95", "Al–C 2.00 Å, order 0.86"], "forming": ["Ta–C 2.77 Å, order 0.31", "Al–I 2.81 Å, order 0.39"], "other_bonds_between_the_two": ["Ta–H 2.35 Å, order 0.12", "Ta–H 2.34 Å, order 0.12"], "charge_on_the_first_reactants_atoms_e": 0.18}]}], "rates": {"°C": [100, 200, 300, 400], "log10_rate_constant_cm3_per_molecule_and_s": {"ωB97M-V": [-12.2, -13.1, -13.7, -14.1], "PW6B95-D3(BJ)": [-10.2, -11.5, -12.3, -12.9], "PBE0-D3(BJ)": [-11.2, -12.3, -13.0, -13.5], "r²SCAN-D4": [-14.1, -14.6, -14.9, -15.1], "range": [3.9, 3.1, 2.6, 2.2]}, "ωB97M-V_log10_chance_per_collision": [-2.5, -3.5, -4.1, -4.5], "ωB97M-V_limited_at_300_°C_by": "a saddle", "ωB97M-V_tunnelling_factor_at_the_highest_saddle": [1.0, 1.0, 1.0, 1.0]}, "doubts": ["Some of these results are doubtful; see the notes after them."], "notes_on_the_results": {"doubts": ["Its highest saddle lies below the free reactants in electronic energy, where transition-state theory overstates the rate. No barrier was sought on the way into the complex before it."]}, "run_times": ["search over shapes, conformers and spins, with the learned potential OrbMol-v2, 4 runs (6 to 22 atoms): 20 to 98 s each on 4 vCPUs (AMD EPYC).", "ωB97X-D3(BJ) relaxations and vibrations, and single points in four functionals, in PySCF, 4 runs (6 to 22 atoms): 534 to 1,809 s each on 8 vCPUs (AMD EPYC).", "search for a reaction's path, with the learned potential OrbMol-v2, 2 runs (28 atoms): 1,909 to 2,034 s each on 16 vCPUs (AMD EPYC).", "ωB97X-D3(BJ) saddle search and vibrations, and single points in four functionals, in PySCF (28 atoms): 6,277 s on 32 vCPUs (Intel Xeon).", "ωB97X-D3(BJ) relaxation of a complex, its vibrations, and single points in four functionals, in PySCF, 2 runs (28 atoms): 5,892 to 8,971 s each on 32 vCPUs (AMD EPYC).", "CCSD(T) in a triple-zeta basis, and MP2 in that and a quadruple-zeta one, in PySCF, 3 runs (6 to 22 atoms): 1,993 to 7,574 s each on 32 vCPUs (AMD EPYC, Intel Xeon).", "CCSD(T) in a triple-zeta basis, and MP2 in that and a quadruple-zeta one, in PySCF (16 atoms): 2,051 s on 16 vCPUs (AMD EPYC)."]}